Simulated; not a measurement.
{"series": "Adsorption of the compounds MF4 on Ir(111), with a quarter layer of O in fcc hollows (2×2)", "what_changes": "the central atom M", "about": "These values are gathered from the members' own records, and the series may have further members that aren't given here. A pair of members is compared in the methods that have both. The methods disagree on it if two put it in opposite orders, each by more than any stated margin, and it's otherwise too close to tell if one is within that margin. Signs are counted likewise. A percentage is null where the mean size is within the margin. Agreement between methods doesn't show that they're right.", "quantities": [{"quantity": "adsorption energy, in eV", "methods_and_checks": ["Plane-wave PAW DFT, with one adsorbate in a periodic slab's cell. A learned potential proposed the poses, r²SCAN+rVV10 relaxed the best, and the other functionals took its lowest structure, which they relaxed again on metals and left as it was elsewhere, so another form may be lower in them. Each value is for the lowest structure found in which the adsorbate stays whole, counted from the clean slab and the free adsorbate, and is negative for binding. A member that reacted in every start, or in effect in its lowest structure, is missing. Reactions weren't searched for and no barrier was calculated, so a member with no remark on a lower product may be only metastable too. Members can also differ in their cell, as each one's coverage shows, and unlike surfaces in their slab's thickness and in how fully they're ended."], "members": [{"member": "CF4", "note": "1.0 per nm²; no bond to the surface; its class is unchecked against measurements", "r²SCAN+rVV10": -0.3, "rev-vdW-DF2": -0.19, "vdW-DF2": -0.21}, {"member": "SiF4", "note": "1.0 per nm²; no bond to the surface; its class is unchecked against measurements", "r²SCAN+rVV10": -0.38, "rev-vdW-DF2": -0.25, "vdW-DF2": -0.29}, {"member": "SF4", "note": "1.0 per nm²; S bonded to the surface's Ir at 2.23 Å; the search also met a lower product of a reaction, at -2.18 eV in r²SCAN+rVV10; its class is unchecked against measurements", "r²SCAN+rVV10": -0.82, "rev-vdW-DF2": -0.38, "vdW-DF2": -0.33}, {"member": "TiF4", "note": "1.0 per nm²; Ti bonded to the surface's O at 1.77 Å, with 1 Ti–F bond much stretched, with 2 Ir–O bonds of the slab opened; its class is unchecked against measurements; its own record has a doubt", "r²SCAN+rVV10": -0.85, "rev-vdW-DF2": -0.42, "vdW-DF2": -0.29}], "agreement": {"margin": 0.05, "all methods": {"on_each_member's_sign": {"agree": 4, "disagree": 0}, "on_each_pair's_order": {"agree": 3, "disagree": 0, "too_close_to_tell": 3}}, "rev-vdW-DF2 against r²SCAN+rVV10": {"on_each_member's_sign": {"agree": 4, "disagree": 0}, "on_each_pair's_order": {"agree": 5, "disagree": 0, "too_close_to_tell": 1}, "mean_difference": 0.277, "mean_absolute_difference_as_percent_of_the_mean_size": 47.2, "mean_absolute_difference_in_changes_between_members_as_percent_of_their_mean_size": 61.7}, "vdW-DF2 against r²SCAN+rVV10": {"on_each_member's_sign": {"agree": 4, "disagree": 0}, "on_each_pair's_order": {"agree": 3, "disagree": 0, "too_close_to_tell": 3}, "mean_difference": 0.307, "mean_absolute_difference_as_percent_of_the_mean_size": 52.3, "mean_absolute_difference_in_changes_between_members_as_percent_of_their_mean_size": 86.6}}}]}